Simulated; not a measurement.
{"property": "local vibrational modes of a defect", "host": "bixbyite In₂O₃", "formula": "In2O3", "defect": "a vacancy of In paired with an interstitial H", "symbol": "v_In–H_i", "charge": "-2", "space_group_of_the_host": "Ia-3", "series": ["Local modes of an interstitial H paired with another defect, in bixbyite In₂O₃", "Local modes of v_In–H_i in bixbyite In₂O₃, by charge", "Local modes of v_In–H_i(-2) across hosts"], "method": "Every value is calculated by DFT, and not measured, in the plane-wave PAW program VASP 6.6.1, and is in the meta-GGA r²SCAN unless it's under another method's name. The cell has 80 sites, on the lattice of r²SCAN in our DFT code, with one mean-value k-point, a cutoff of 500 eV and the PAW files H_GW, In_d and O_GW_new. Its charge has a uniform background, and its forces no correction for that. Each run began with a rough one in PBEsol, from neutral atoms, whose mismatch in charge can set off a BRMIX warning there. The form and spin that it starts from were the lowest at this charge in HSE06, in a search of many sites, shapes and spins in our DFT code, on an earlier build, in which this charge is stable for some Fermi levels. That leaves out states whose carrier spreads into the host's bands. Such a search misses a lower form in about 4% of cases. r²SCAN relaxed that start, and moved the light atom (H#1) by ±0.02 Å along three axes. The other force constants began as the perfect supercell's in r²SCAN, with guessed springs for new bonds. Those that a local mode needs were then calculated, by further moves along it, until at least 95% of it lay along calculated moves. That analysis is by our own code. To compare methods, the screened hybrid HSE06 and the GGAs PBEsol and RPBE were each set to relax the defect in that cell, and to move it there along the highest of those modes, up to three (only the highest of a degenerate set), allowing for a small change in their shape. All keep that one lattice. Each method's own would change its values. A stretch's anharmonic levels solve Schrödinger's equation on r²SCAN's curve along that mode alone. That leaves out its coupling to bends, rotation and the neighbours' own motion, which matters most for H between two atoms or in a strong hydrogen bond. There is no dispersion term, spin–orbit coupling, temperature or zero-point expansion of the lattice.", "lab_check": "For modes of H, r²SCAN passed a check against 43 measured lines, mostly stretches, in Si, Ge, III–V and II–VI compounds and oxides. Taking the anharmonic fundamental where one is given, it was 3.3% off on average and 12% at worst, and its changes between defects in one host were 15% off, with the right sign in all 61 that were over 3%. Ten of those stretches have only a harmonic value, which was 5% too high on average. With the same anharmonic shifts, HSE06 was about 4% off (mostly too high), PBEsol 6% (mostly too low) and RPBE 3%. Over both H and heavier atoms, 45 isotope shifts were 4.6% off. Most of the measured lines were read in abstracts, reviews and tables, and no mode in a gap of the host's bands was among them.", "known_error": "In 95 defects in oxides, nitrides and other crystals with wide gaps, a cell of about twice this size changed local modes by 0.5% on average and 2.6% at most, but for one that relaxed otherwise. A 2×2×2 k-mesh changed those of about 120 defects by 0.2% on average and 3% at most. Harder PAW files at 950 eV changed 115 defects' modes by 0.5% on average and 7% at most. Moving every atom changed three defects' by at most 0.2%. A mode near a band's edge can count as local in one cell and not in another, and one can be missed if it's weakly localised, above all in a gap, or if it lies mostly on a displaced neighbour. Under 1,000 cm⁻¹ HSE06's values, which come from its forces, are now and then rough. ", "definitions": "A local mode here lies outside the perfect crystal's phonon bands (over 1% above their top, or in a gap and 2.5% clear of them), and has at least 30% of its kinetic energy on the light atoms and their neighbours. The defect's other atoms may have modes of their own, which are given apart, and only where they were calculated and lie over 2% above the bands. The point group is that of the atoms within about 3 Å of the defect, to 0.05 Å. Modes that it makes degenerate are given as one, at their mean, since the cell's shape and its k-points can split them, and can lower the point group too. Wavenumbers are harmonic unless they're called anharmonic, and are for each element's commonest isotope. Whether a mode shows in infrared absorption or Raman scattering isn't calculated. A light atom's force constants and own wavenumbers are with every other atom held, along its three principal axes, and aren't lines of a spectrum. Its quartiles are those of the wavenumbers among which its kinetic energy along that axis is shared once all atoms move. Inside the host's bands these are rough, since they rest mostly on the perfect crystal's force constants, and are no sharp lines. A small v is a vacancy.", "notes": ["The perfect host's force constants were calculated with the PAW file In_d_GW in place of In_d."], "structure_in_r²SCAN": {"shape": "One H lies between the sites, with 1 O at 0.99 Å. A 6-fold site of In is empty, 1.30 Å from the H.", "point_group": "C1", "atoms_Å": {"H#1": "0.000 0.000 0.000", "O#2": "-0.694 -0.350 0.611", "O#3": "1.429 -0.373 -1.238"}, "largest_force_left_eV/Å": 0.005}, "electrons_in_r²SCAN": {"net_spin_μB": 0, "least_gap_within_one_spin_at_the_k_point_eV": 2.18, "energies_of_other_net_spins_above_it_unrelaxed_eV": {"2 μB": 2.35}}, "top_of_the_host's_phonon_bands_in_r²SCAN": "628 cm⁻¹, from the force constants of a perfect cell of 160 sites. Those lack the long-range field of the longest longitudinal optical waves, which may lie higher, or in a gap. Without that field a gap among the optical bands can also close, and a mode in it then isn't listed.", "local_modes": [{"r²SCAN_wavenumber_cm⁻¹": 3311, "degeneracy": 1, "lies": "427% above the host's phonon bands", "motion": "It mainly stretches O#2–H#1.", "shares_of_its_kinetic_energy": {"H#1": 0.94, "O#2": 0.06}, "moves_for_a_longest_of_1": {"H#1": "0.69 0.40 -0.61", "O#2": "-0.04 -0.02 0.04"}, "changes_of_bonds_with_those_moves": {"H#1–O#2": 1.06}, "direction_of_H#1's_move": "12° from a ⟨111⟩ direction", "isotopes_in_r²SCAN": [{"change": "D in place of H at H#1", "wavenumber_cm⁻¹": 2413, "shift_cm⁻¹": -897.3, "ratio_of_H's_to_D's": 1.372}, {"change": "¹⁸O in place of ¹⁶O at O#2", "wavenumber_cm⁻¹": 3300, "shift_cm⁻¹": -11.2}], "anharmonic_in_r²SCAN": {"fundamental_cm⁻¹": "not given, as the stretch pulls on the neighbours too hard for one coordinate to describe it, which makes its harmonic value rough too", "change_in_O#2–H#1_in_Å_and_energy_in_eV": ["-0.264 2.858", "-0.132 0.475", "0.000 0.000", "0.132 0.237", "0.264 0.679", "0.395 1.094", "0.527 1.395"]}, "by_method_cm⁻¹": {"r²SCAN": 3311, "HSE06": 3431, "PBEsol": 2949, "RPBE": 3048}, "methods'_range_as_%_of_their_mean": 15.2}, {"r²SCAN_wavenumber_cm⁻¹": 983, "degeneracy": 1, "lies": "57% above the host's phonon bands", "motion": "H#1 moves across its bond to O#2: a bend, or wag.", "shares_of_its_kinetic_energy": {"H#1": 0.95, "O#2": 0.04}, "moves_for_a_longest_of_1": {"H#1": "0.66 0.01 0.75", "O#2": "-0.03 0.00 -0.04"}, "direction_of_H#1's_move": "4° from a ⟨110⟩ direction", "isotopes_in_r²SCAN": [{"change": "D in place of H at H#1", "wavenumber_cm⁻¹": 715, "shift_cm⁻¹": -267.7, "ratio_of_H's_to_D's": 1.374}, {"change": "¹⁸O in place of ¹⁶O at O#2", "wavenumber_cm⁻¹": 981, "shift_cm⁻¹": -2.2}], "by_method_cm⁻¹": {"r²SCAN": 983, "HSE06": 1012, "PBEsol": 1041, "RPBE": 1023}, "methods'_range_as_%_of_their_mean": 5.7}, {"r²SCAN_wavenumber_cm⁻¹": 784, "degeneracy": 1, "lies": "25% above the host's phonon bands", "motion": "H#1 moves across its bond to O#2: a bend, or wag.", "shares_of_its_kinetic_energy": {"H#1": 0.84, "O#2": 0.11, "O#3": 0.03}, "moves_for_a_longest_of_1": {"H#1": "0.28 -0.93 -0.23", "O#2": "-0.05 0.06 0.04"}, "direction_of_H#1's_move": "21° from a ⟨100⟩ direction", "isotopes_in_r²SCAN": [{"change": "D in place of H at H#1", "no_value": "It then mixes with other modes, or no longer counts as local."}, {"change": "¹⁸O in place of ¹⁶O at O#2", "wavenumber_cm⁻¹": 779, "shift_cm⁻¹": -4.6}], "by_method_cm⁻¹": {"r²SCAN": 784, "HSE06": 804, "PBEsol": 845, "RPBE": 821}, "methods'_range_as_%_of_their_mean": 7.6}], "light_atoms_in_r²SCAN": [{"atom": "H#1", "neighbours_Å": {"O#2": 0.989}, "nearest_N_O_or_F_that_it_faces": "O#3, at 1.93 Å from it and 2.82 Å from O#2, with an angle of 148° at the H", "principal_axes": [{"axis": "-0.69 -0.40 0.61", "force_constant_eV/Å²": 38.2, "own_wavenumber_cm⁻¹": 3209, "quartiles_cm⁻¹": [3310, 3310, 3310]}, {"axis": "-0.66 -0.02 -0.75", "force_constant_eV/Å²": 3.43, "own_wavenumber_cm⁻¹": 962, "quartiles_cm⁻¹": [980, 980, 980]}, {"axis": "-0.31 0.92 0.25", "force_constant_eV/Å²": 1.98, "own_wavenumber_cm⁻¹": 730, "quartiles_cm⁻¹": [780, 780, 780]}], "harmonic_zero_point_energy_saved_by_D_meV": 86}], "bonds_by_method_Å": {"H#1–O#2": {"r²SCAN": 0.989, "HSE06": 0.983, "PBEsol": 1.016, "RPBE": 1.005}, "H#1···O#3": {"r²SCAN": 1.927, "HSE06": 1.962, "PBEsol": 1.798, "RPBE": 1.778}}, "host_crystal": {"primitive_cell_Å": ["5.0785 5.0785 5.0785", "5.0785 -5.0785 -5.0785", "-5.0785 5.0785 -5.0785"], "supercell_matrices": {"80 sites": [[1, 0, 1], [0, 1, 1], [-1, -1, 0]]}}, "run_times": ["r²SCAN relaxation, force constants and local modes, in VASP, in the small cell (80 atoms): 2,653 s on 16 vCPUs (AMD EPYC).", "HSE06 relaxation and displacements, in VASP, in the small cell (80 atoms): 3,829 s on 32 vCPUs (AMD EPYC).", "PBEsol relaxation and displacements, in VASP, in the small cell (80 atoms): 509 s on 16 vCPUs (AMD EPYC).", "RPBE relaxation and displacements, in VASP, in the small cell (80 atoms): 572 s on 16 vCPUs (AMD EPYC).", "r²SCAN single point at another spin, in VASP, in the small cell (80 atoms): 268 s on 16 vCPUs (Intel Xeon)."]}